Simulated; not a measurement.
{"series": "Pairs of an interstitial Fe with a defect on a site of Si in silicon, at the charge +1", "what_changes": "the partner", "about": "These values are gathered from the members' own records, and the series may have further members that aren't given here. A pair of members is compared in the methods that have both. The methods disagree on it if two put it in opposite orders, each by more than any stated margin, and it's otherwise too close to tell if one is within that margin. Signs are counted likewise. A percentage is null where the mean size is within the margin. Agreement between methods doesn't show that they're right.", "quantities": [{"quantity": "the relaxation volume with the Fermi level tied to the conduction band's edge, in Å³", "methods_and_checks": ["Plane-wave PAW DFT, from supercells' stresses, with each method on its own lattice. Against measurements, and as a share of their mean size, HSE06 missed the volumes of 12 dopants in Si, Ge, GaAs and diamond by 20% on average, the pressure shifts of 16 levels in Si, Ge, GaAs and InP by 19%, and the traceless dipoles of 6 defects in Si and diamond by 26%, with every clear sign right. Most of those levels' shifts are largely the band's own. No other host was checked, and so no oxide or nitride."], "members": [{"member": "Al on a site of Si", "HSE06": 8.6, "DD-r²SCAN": 7.4, "r²SCAN": 6.2}, {"member": "Au on a site of Si", "HSE06": 5.8, "DD-r²SCAN": 4.4, "r²SCAN": 3.1}, {"member": "B on a site of Si", "HSE06": -12.3, "DD-r²SCAN": -13.2, "r²SCAN": -14.6}, {"member": "Ga on a site of Si", "HSE06": 7.3, "DD-r²SCAN": 5.7, "r²SCAN": 4.5}, {"member": "In on a site of Si", "HSE06": 15.5, "DD-r²SCAN": 14.3, "r²SCAN": 13.2}], "agreement": {"margin": 0.7, "all methods": {"on_each_member's_sign": {"agree": 5, "disagree": 0}, "on_each_pair's_order": {"agree": 10, "disagree": 0}}, "DD-r²SCAN against HSE06": {"on_each_member's_sign": {"agree": 5, "disagree": 0}, "on_each_pair's_order": {"agree": 10, "disagree": 0}, "mean_difference": -1.26, "mean_absolute_difference_as_percent_of_the_mean_size": 12.7, "mean_absolute_difference_in_changes_between_members_as_percent_of_their_mean_size": 2.7}, "r²SCAN against HSE06": {"on_each_member's_sign": {"agree": 5, "disagree": 0}, "on_each_pair's_order": {"agree": 10, "disagree": 0}, "mean_difference": -2.5, "mean_absolute_difference_as_percent_of_the_mean_size": 25.3, "mean_absolute_difference_in_changes_between_members_as_percent_of_their_mean_size": 2.4}}}]}